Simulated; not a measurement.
{"reaction": "CuCl + SiH4 → Cu(SiH3) + HCl", "what": "Silylation in the gas: the SiH3 of SiH4 takes the place of Cl on Cu, and that leaves with its H.", "about": "One reaction of two uncharged molecules in the gas. The first is a precursor for atomic layer or chemical vapour deposition, a fragment of one or the product of its earlier exchanges, and the other a co-reactant, etchant, by-product or radical that it may meet. Such reactions run where doses overlap, and are only analogues of those on a surface. The reaction was listed by rule, so the same pair may react faster in another way, and its molecules may never have been made. Each is taken as a monomer, though some, such as BH3 and many of Al's, dimerise. Formulas show which atoms are joined, and no multiple bonds.", "method": {"program": "PySCF 2.15.1, in Gaussian basis sets with density fitting. Elements beyond Kr have scalar-relativistic core potentials, and lighter ones no relativity.", "search": "The learned potential OrbMol-v2 searched each molecule's shapes, conformers and spins. It sought the path from random guesses with the bonds half made, and by drawing the free molecules together, and followed each saddle down on both sides. Isomers of one complex are taken to interconvert freely.", "structures": "The lowest few forms of each molecule and the lowest path's saddles were relaxed in ωB97X-D3(BJ), in def2-TZVP with def2-SVP on C and H. So were that path's intermediates, and the reactants' complex and the deepest one where the potential binds them by over 34 kJ/mol, in one whole spin. That functional also gave the harmonic vibrations (by finite differences), the dipoles, the Mayer bond orders and the Hirshfeld charges, whose free atoms are spherical, spin-restricted Hartree–Fock ones.", "energies": "Single points on those structures in def2-TZVPD, with no counterpoise correction. ωB97M-V is the main method, and each molecule has the spin that is lowest in it. Open shells are unrestricted, and so is a singlet saddle, pair's complex or molecule with a partly filled d shell, where ωB97X-D3(BJ) finds that lower. Those states were tested for stability only in that functional, from which the others start. The d⁰ molecules of Cr, Ru and Os were tested too, unless a doubt says otherwise, but are taken as open shells only where all four functionals prefer that by 8 kJ/mol or more, since exact exchange favours it. Other singlet molecules are restricted and untested. r²SCAN has no exact exchange, and usually puts barriers too low. Spin–orbit coupling is left out, but for the levels of free O, OH and halogen atoms, which are from separate first-order PBE0 runs in our DFT code.", "CCSD(T)": "On restricted Hartree–Fock orbitals with a frozen core, in def2-TZVPP, plus MP2's change on going to def2-QZVPP. It isn't extrapolated to a complete basis. Transition metals' outer s and p shells, and the d shells of Ga to Br and In to I, are correlated in these valence bases with no counterpoise correction, which overbinds their saddles and complexes (by up to 26 kJ/mol, or 39%, in a few tests in MP2).", "thermal_terms": "Ideal gases at 1 bar, of rigid rotors with unscaled harmonic vibrations, each in one conformer. The entropy of modes under about 100 cm⁻¹ is damped by Grimme's formula. All the methods share these terms.", "rates": "Transition-state theory from the free reactants over each saddle, with Eckart's tunnelling. That is in series with their meeting, as hard spheres 5 Å across, and with the products' parting, by detailed balance with such a meeting (or for a single product, with its falling apart at kT/h). They're forward rates, in the limit of high pressure, with any complex in a steady state. An error of 10 kJ/mol changes one eightfold at 300 °C. The shared entropies' error can be tenfold too, and isn't in the spread."}, "known_errors": ["Against measurements on small molecules, ωB97M-V missed three of our five marks. Its reaction enthalpies are off by 7 kJ/mol on average (8%) in 27 cases with no transition metal, which passed, and by 20 (24%) in 14 with one, which missed. Its 16 rates of abstraction are off threefold on average, which passed. Its 12 other rates are off twentyfold, and their changes between like cases by 106%, which missed. The worst are its only two of transition metals: Ti(NMe2)4 with NH3 is ten million times too slow, for no known reason, and Fe(CO)4 with H2, which changes spin, 20,000 times too fast. Its 20 activation energies are off by 7 kJ/mol (42%), which missed. In that order CCSD(T), which lacks that Ti case, is off by 6%, 16%, elevenfold, eightfold and 21%. Four more cases have no calculated rate. Nearly all the rates are of silanes and germanes, and none is of Mo, W, Ru, Rh or Ir, nor of an exchange between centres, a silylation, an addition to an oxo or a transfer of O.", "In 47 random cases with a rate, most of them small, a separate search from other random starts gave one over ten times higher in 1 (2%), by 300,000 times, and over ten times lower in 2.", "DFT refines only the potential's lowest saddle for a stage, unless that fails. "], "molecules": {"CuCl": {"spin": "singlet", "reacting_bonds": ["Cu–Cl 2.08 Å, order 0.94"], "charges_e": ["Cu +0.42"], "dipole_D": 5.57, "symmetry_number": 1}, "SiH4": {"spin": "singlet", "reacting_bonds": ["H–Si 1.48 Å, order 0.96"], "dipole_D": 0.0, "symmetry_number": 12}, "Cu(SiH3)": {"spin": "singlet", "reacting_bonds": ["Cu–Si 2.25 Å, order 1.07"], "charges_e": ["Cu +0.23"], "dipole_D": 3.42, "symmetry_number": 3}, "HCl": {"spin": "singlet", "reacting_bonds": ["H–Cl 1.28 Å, order 0.99"], "dipole_D": 1.26, "symmetry_number": 1}}, "reaction_enthalpy_at_298_K_kJ_mol": {"ωB97M-V": 65.7, "PW6B95-D3(BJ)": 57.4, "PBE0-D3(BJ)": 52.9, "r²SCAN-D4": 49.0, "CCSD(T)": 64.9, "range": "16.7 kJ/mol, 29% of their mean size", "signs": "agree"}, "of_which_zero_point_kJ_mol": -3.3, "reaction_entropy_at_298_K_J_mol_K": 9.6, "ωB97M-V_reaction_free_energy_at_1_bar_kJ_mol": {"100 °C": 62.1, "200 °C": 60.9, "300 °C": 59.5, "400 °C": 58.1}, "paths": [{"whole_spin": "singlet", "tries": 192, "path": "The lowest found. A lower one may exist.", "stages": [{"saddle_between": "the reactants' complex and the products' complex, by descents in DFT", "imaginary_mode_cm-1": "1103i", "enthalpy_over_the_free_reactants_at_298_K_kJ_mol": {"ωB97M-V": 92.4, "PW6B95-D3(BJ)": 80.5, "PBE0-D3(BJ)": 64.3, "r²SCAN-D4": 37.7, "CCSD(T)": 81.7, "range": "54.7 kJ/mol, 77% of their mean size", "signs": "agree"}, "of_which_zero_point_kJ_mol": -5.2, "entropy_at_298_K_J_mol_K": -109.0, "parting": ["Cu–Cl 2.27 Å, order 0.61", "H–Si 2.14 Å, order 0.22"], "forming": ["Cu–Si 2.32 Å, order 0.79", "H–Cl 1.70 Å, order 0.34"], "other_bonds_between_the_two": ["Cu–H 1.54 Å, order 0.38"], "charge_on_the_first_reactants_atoms_e": 0.11, "structure_Å": "Cu 0.00 0.00 0.00; Cl -1.98 1.10 0.13; Si 1.80 1.41 0.43; H -0.33 1.47 0.31; H 2.55 0.85 1.59; H 1.55 2.84 0.74; H 2.69 1.39 -0.77"}], "lowest_complexes_found": [{"what": "the reactants' complex", "enthalpy_over_the_free_reactants_at_298_K_kJ_mol": {"ωB97M-V": -85.1, "PW6B95-D3(BJ)": -87.4, "PBE0-D3(BJ)": -95.1, "r²SCAN-D4": -119.2, "range": "34.1 kJ/mol, 35% of their mean size", "signs": "agree"}, "entropy_at_298_K_J_mol_K": -101.4, "parting": ["Cu–Cl 2.09 Å, order 1.00", "H–Si 1.57 Å, order 0.59"], "forming": ["Cu–Si 2.45 Å, order 0.43", "H–Cl 3.67 Å, order 0.00"], "other_bonds_between_the_two": ["Cu–H 1.60 Å, order 0.38"], "charge_on_the_first_reactants_atoms_e": -0.11}]}], "rates": {"°C": [100, 200, 300, 400], "log10_rate_constant_cm3_per_molecule_and_s": {"ωB97M-V": [-24.7, -22.0, -20.1, -18.8], "PW6B95-D3(BJ)": [-23.1, -20.7, -19.1, -17.9], "PBE0-D3(BJ)": [-20.8, -18.9, -17.6, -16.6], "r²SCAN-D4": [-17.4, -16.2, -15.3, -14.7], "CCSD(T)": [-23.3, -20.8, -19.2, -18.0], "range": [7.3, 5.8, 4.8, 4.1]}, "ωB97M-V_log10_chance_per_collision": [-15.4, -12.7, -10.9, -9.6], "ωB97M-V_limited_at_300_°C_by": "a saddle", "ωB97M-V_tunnelling_factor_at_the_highest_saddle": [2.3, 1.6, 1.4, 1.3]}, "run_times": ["search over shapes, conformers and spins, with the learned potential OrbMol-v2, 4 runs (2 to 5 atoms): 8 to 16 s each on 4 vCPUs (AMD EPYC, Intel Xeon).", "ωB97X-D3(BJ) relaxations and vibrations, and single points in four functionals, in PySCF, 2 runs (2 to 5 atoms): 22 to 77 s each on 16 vCPUs (AMD EPYC).", "ωB97X-D3(BJ) relaxations and vibrations, and single points in four functionals, in PySCF, 2 runs (2 to 5 atoms): 8 to 24 s each on 4 vCPUs (AMD EPYC).", "search for a reaction's path, with the learned potential OrbMol-v2, 2 runs (7 atoms): 82 to 112 s each on 16 vCPUs (Intel Xeon).", "ωB97X-D3(BJ) saddle search and vibrations, and single points in four functionals, in PySCF (7 atoms): 540 s on 4 vCPUs (AMD EPYC).", "ωB97X-D3(BJ) relaxation of a complex, its vibrations, and single points in four functionals, in PySCF (7 atoms): 213 s on 4 vCPUs (AMD EPYC).", "CCSD(T) in a triple-zeta basis, and MP2 in that and a quadruple-zeta one, in PySCF (7 atoms): 219 s on 8 vCPUs (AMD EPYC).", "CCSD(T) in a triple-zeta basis, and MP2 in that and a quadruple-zeta one, in PySCF, 4 runs (2 to 5 atoms): 4 to 79 s each on 4 vCPUs (AMD EPYC)."]}